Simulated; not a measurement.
{"formula": "Zr12InSn3", "space_group": "P4/mmm", "property": "orbital make-up of the electronic states", "method": {"name": "r²SCAN, with Löwdin's projections of the states", "program": "our DFT code", "known_error": "In our tests on 61 crystals, our DFT code and VASP agreed within 0.05 eV on a centre and 1 point on a share nine times in ten, but another choice of orbitals often changes a share by 10 to 60% of itself, and typically moves a centre by 0.1 eV, or by 0.3 for an early metal's d and 0.7 for a metal's p."}, "notes": ["Our DFT code projects the states on free atoms' orbitals, made orthogonal by Löwdin's method, and our own script averages over energy, so counts and shares are approximate.", "A shell's centre is the mean energy of the middle 80% of its filled states, over all its element's atoms, and its marks are the means around their 10% and 90% points. Its count includes its share of the bonds, so a formally empty shell has one too.", "Energies are from the Fermi level, and states are counted down to −17 eV. A shell may have gaps between its marks, so its centre is a mean and needn't be a level. Weight in a distant band can pull a mark far out, and the centre too.", "Densities of states are of both spins, and are converged to about 5%, except beside narrow peaks and in dips. Those at the Fermi level are averaged over about 0.1 eV, so beside a steep edge they take in its tail.", "The rest of the states lies in shells that aren't named, such as most elements' outer s, or in no orbital, as between the atoms. Most metals' empty p shells aren't projected on, so their neighbours' counts and shares take in part of that weight.", "These states are calculated without spin–orbit coupling, which would split In 5p and Sn 5p."], "structure": {"cell": {"a": 4.468, "c": 17.853}, "sites": [["Zr", "1a", 0, 0, 0], ["Zr", "1b", 0, 0, 0.5], ["Zr", "2g", 0, 0, 0.2489], ["Zr", "4i", 0, 0.5, 0.1251], ["Zr", "4i", 0, 0.5, 0.3743], ["In", "1c", 0.5, 0.5, 0], ["Sn", "1d", 0.5, 0.5, 0.5], ["Sn", "2h", 0.5, 0.5, 0.2505]], "relaxed_in": "r²SCAN", "starting_structure": "a guess, made by putting other elements into another crystal's structure, and relaxing or resizing it with learned potentials"}, "values": {"filled_shells": {"Zr 4d": {"electrons_per_atom": 3.1, "centre_eV": -1.59, "lower_mark_eV": -3.9, "upper_mark_eV": -0.4}, "In 5s": {"electrons_per_atom": 1.1, "centre_eV": -6.41, "lower_mark_eV": -7.1, "upper_mark_eV": -4.7}, "In 5p": {"electrons_per_atom": 2.5, "centre_eV": -2.41, "lower_mark_eV": -4.0, "upper_mark_eV": -1.0}, "Sn 5s": {"electrons_per_atom": 1.3, "centre_eV": -8.25, "lower_mark_eV": -8.8, "upper_mark_eV": -6.7}, "Sn 5p": {"electrons_per_atom": 3.1, "centre_eV": -3.08, "lower_mark_eV": -4.4, "upper_mark_eV": -1.3}}, "states_at_the_fermi_level_per_eV_per_atom": 0.81, "mean_states_per_eV_per_atom_in_ranges_from_the_fermi_level": {"−1.5 to 0 eV": 0.92, "−0.3 to 0 eV": 0.69, "0 to 0.3 eV": 1.38, "0 to 1.5 eV": 0.79}, "shares_at_the_fermi_level_percent": {"Zr 4d": 80, "Sn 5p": 8, "In 5p": 3, "the rest": 9}, "states_at_the_fermi_level_per_eV_per_atom_of_its_element": {"Zr 4d": 0.86, "In 5s": 0.017, "In 5p": 0.35, "Sn 5s": 0.014, "Sn 5p": 0.34}}, "ground_state": {"method": "r²SCAN", "program": "our DFT code", "energy_above_hull_meV_per_atom": 22, "magnetic_order": "none"}, "notes_on_the_results": {"notes": ["Within 1.5 eV of the Fermi level the density of states, per eV and atom and averaged over about 0.1 eV, is highest (1.60) at +0.30 eV. It stays above half of that from −0.03 to +0.68 eV. Within 1.5 eV of the Fermi level it is lowest (0.17) at +1.10 eV."]}, "run_times": {"this_property": ["Our DFT code, r²SCAN single point with density of states (16 atoms, 192 k-points, 900-point k-mesh for the density of states): 36 s on 16 vCPUs (AMD EPYC)."]}}